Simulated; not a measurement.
{"series": "Reactions of Ni(EtCp)2 in the gas: abstraction at C–H", "what_changes": "the other molecule", "about": "These values are gathered from the members' own records, and the series may have further members that aren't given here. A pair of members is compared in the methods that have both. The methods disagree on it if two put it in opposite orders, each by more than any stated margin, and it's otherwise too close to tell if one is within that margin. Signs are counted likewise. A percentage is null where the mean size is within the margin. Agreement between methods doesn't show that they're right.", "quantities": [{"quantity": "the reaction's enthalpy at 298 K, in kJ/mol", "methods_and_checks": ["Single points in def2-TZVPD in PySCF, on ωB97X-D3(BJ) structures (or in a few cases ωB97X-V's) that the learned potential OrbMol-v2 proposed, with harmonic thermal terms. Each is one reaction of free molecules in the gas, which was listed by rule, and the pair may react faster in another way. Against measurements on small molecules, ωB97M-V missed three of our five marks. Its reaction enthalpies are off by 7 kJ/mol on average (8%) in 27 cases with no transition metal, which passed, and by 20 (24%) in 14 with one, which missed. Its 16 rates of abstraction are off threefold on average, which passed. Its 12 other rates are off twentyfold, and their changes between like cases by 106%, which missed. The worst are its only two of transition metals: Ti(NMe2)4 with NH3 is ten million times too slow, for no known reason, and Fe(CO)4 with H2, which changes spin, 20,000 times too fast. Its 20 activation energies are off by 7 kJ/mol (42%), which missed. In that order CCSD(T), which lacks that Ti case, is off by 6%, 16%, elevenfold, eightfold and 21%. Four more cases have no calculated rate. Nearly all the rates are of silanes and germanes, and none is of Mo, W, Ru, Rh or Ir, nor of an exchange between centres, a silylation, an addition to an oxo or a transfer of O."], "members": [{"member": "Ni(EtCp)2 + CH3 → Ni(cyclo[C(CH2CH2)CHCHCHCH])(EtCp) + CH4 (EtCp is ethylcyclopentadienyl, C7H9) (Ni(EtCp)2 as a triplet)", "note": "Its own record has doubts.", "ωB97M-V": -8.3, "PW6B95-D3(BJ)": -20.1, "PBE0-D3(BJ)": -20.2, "r²SCAN-D4": -50.7}, {"member": "Ni(EtCp)2 + CH3 → Ni(cyclo[C(CHCH3)CHCHCHCH])(EtCp) + CH4 (EtCp is ethylcyclopentadienyl, C7H9) (Ni(EtCp)2 as a triplet)", "note": "Its own record has doubts.", "ωB97M-V": -90.7, "PW6B95-D3(BJ)": -95.6, "PBE0-D3(BJ)": -93.3, "r²SCAN-D4": -102.6}, {"member": "Ni(EtCp)2 + F → Ni(cyclo[C(CH2CH2)CHCHCHCH])(EtCp) + HF (EtCp is ethylcyclopentadienyl, C7H9) (Ni(EtCp)2 as a triplet)", "note": "Its own record has doubts.", "ωB97M-V": -130.1, "PW6B95-D3(BJ)": -139.4, "PBE0-D3(BJ)": -142.8, "r²SCAN-D4": -186.0}, {"member": "Ni(EtCp)2 + F → Ni(cyclo[C(CHCH3)CHCHCHCH])(EtCp) + HF (EtCp is ethylcyclopentadienyl, C7H9) (Ni(EtCp)2 as a triplet)", "note": "Its own record has doubts.", "ωB97M-V": -212.6, "PW6B95-D3(BJ)": -214.9, "PBE0-D3(BJ)": -215.9, "r²SCAN-D4": -238.0}, {"member": "Ni(EtCp)2 + H → Ni(cyclo[C(CH2CH2)CHCHCHCH])(EtCp) + H2 (EtCp is ethylcyclopentadienyl, C7H9) (Ni(EtCp)2 as a triplet)", "note": "Its own record has doubts.", "ωB97M-V": -0.7, "PW6B95-D3(BJ)": -11.9, "PBE0-D3(BJ)": -9.1, "r²SCAN-D4": -59.5}, {"member": "Ni(EtCp)2 + H → Ni(cyclo[C(CHCH3)CHCHCHCH])(EtCp) + H2 (EtCp is ethylcyclopentadienyl, C7H9) (Ni(EtCp)2 as a triplet)", "ωB97M-V": -83.1, "PW6B95-D3(BJ)": -87.4, "PBE0-D3(BJ)": -82.2, "r²SCAN-D4": -111.4}, {"member": "Ni(EtCp)2 + OH → Ni(cyclo[C(CH2CH2)CHCHCHCH])(EtCp) + H2O (EtCp is ethylcyclopentadienyl, C7H9) (Ni(EtCp)2 as a triplet)", "note": "Its own record has doubts.", "ωB97M-V": -59.2, "PW6B95-D3(BJ)": -67.3, "PBE0-D3(BJ)": -72.0, "r²SCAN-D4": -109.1}, {"member": "Ni(EtCp)2 + OH → Ni(cyclo[C(CHCH3)CHCHCHCH])(EtCp) + H2O (EtCp is ethylcyclopentadienyl, C7H9) (Ni(EtCp)2 as a triplet)", "note": "Its own record has doubts.", "ωB97M-V": -141.6, "PW6B95-D3(BJ)": -142.8, "PBE0-D3(BJ)": -145.1, "r²SCAN-D4": -161.1}], "agreement": {"margin": 4.0, "all methods": {"on_each_member's_sign": {"agree": 7, "disagree": 0, "too_close_to_tell": 1}, "on_each_pair's_order": {"agree": 23, "disagree": 4, "too_close_to_tell": 1}}, "PW6B95-D3(BJ) against ωB97M-V": {"on_each_member's_sign": {"agree": 7, "disagree": 0, "too_close_to_tell": 1}, "on_each_pair's_order": {"agree": 27, "disagree": 0, "too_close_to_tell": 1}, "mean_difference": -6.64, "mean_absolute_difference_as_percent_of_the_mean_size": 7.3, "mean_absolute_difference_in_changes_between_members_as_percent_of_their_mean_size": 5.8}, "PBE0-D3(BJ) against ωB97M-V": {"on_each_member's_sign": {"agree": 7, "disagree": 0, "too_close_to_tell": 1}, "on_each_pair's_order": {"agree": 27, "disagree": 0, "too_close_to_tell": 1}, "mean_difference": -6.79, "mean_absolute_difference_as_percent_of_the_mean_size": 7.7, "mean_absolute_difference_in_changes_between_members_as_percent_of_their_mean_size": 7.5}, "r²SCAN-D4 against ωB97M-V": {"on_each_member's_sign": {"agree": 7, "disagree": 0, "too_close_to_tell": 1}, "on_each_pair's_order": {"agree": 23, "disagree": 4, "too_close_to_tell": 1}, "mean_difference": -36.5, "mean_absolute_difference_as_percent_of_the_mean_size": 40.2, "mean_absolute_difference_in_changes_between_members_as_percent_of_their_mean_size": 25.2}}}, {"quantity": "the enthalpy of the fastest path's highest saddle over the free reactants at 298 K, in kJ/mol", "methods_and_checks": ["Single points in def2-TZVPD in PySCF, on ωB97X-D3(BJ) structures (or in a few cases ωB97X-V's) that the learned potential OrbMol-v2 proposed, with harmonic thermal terms. Each is one reaction of free molecules in the gas, which was listed by rule, and the pair may react faster in another way. Against measurements on small molecules, ωB97M-V missed three of our five marks. Its reaction enthalpies are off by 7 kJ/mol on average (8%) in 27 cases with no transition metal, which passed, and by 20 (24%) in 14 with one, which missed. Its 16 rates of abstraction are off threefold on average, which passed. Its 12 other rates are off twentyfold, and their changes between like cases by 106%, which missed. The worst are its only two of transition metals: Ti(NMe2)4 with NH3 is ten million times too slow, for no known reason, and Fe(CO)4 with H2, which changes spin, 20,000 times too fast. Its 20 activation energies are off by 7 kJ/mol (42%), which missed. In that order CCSD(T), which lacks that Ti case, is off by 6%, 16%, elevenfold, eightfold and 21%. Four more cases have no calculated rate. Nearly all the rates are of silanes and germanes, and none is of Mo, W, Ru, Rh or Ir, nor of an exchange between centres, a silylation, an addition to an oxo or a transfer of O."], "members": [{"member": "Ni(EtCp)2 + CH3 → Ni(cyclo[C(CH2CH2)CHCHCHCH])(EtCp) + CH4 (EtCp is ethylcyclopentadienyl, C7H9) (Ni(EtCp)2 as a triplet)", "note": "Its own record has doubts.", "ωB97M-V": 53.2, "PW6B95-D3(BJ)": 43.6, "PBE0-D3(BJ)": 39.1, "r²SCAN-D4": 38.9}, {"member": "Ni(EtCp)2 + CH3 → Ni(cyclo[C(CHCH3)CHCHCHCH])(EtCp) + CH4 (EtCp is ethylcyclopentadienyl, C7H9) (Ni(EtCp)2 as a triplet)", "note": "Its own record has doubts.", "ωB97M-V": 29.2, "PW6B95-D3(BJ)": 16.3, "PBE0-D3(BJ)": 10.8, "r²SCAN-D4": 5.4}, {"member": "Ni(EtCp)2 + F → Ni(cyclo[C(CHCH3)CHCHCHCH])(EtCp) + HF (EtCp is ethylcyclopentadienyl, C7H9) (Ni(EtCp)2 as a triplet)", "note": "Its own record has doubts.", "ωB97M-V": -159.6, "PW6B95-D3(BJ)": -174.7, "PBE0-D3(BJ)": -180.6, "r²SCAN-D4": -234.8}, {"member": "Ni(EtCp)2 + H → Ni(cyclo[C(CH2CH2)CHCHCHCH])(EtCp) + H2 (EtCp is ethylcyclopentadienyl, C7H9) (Ni(EtCp)2 as a triplet)", "note": "Its own record has doubts.", "ωB97M-V": 39.6, "PW6B95-D3(BJ)": 30.8, "PBE0-D3(BJ)": 26.7, "r²SCAN-D4": 10.3}, {"member": "Ni(EtCp)2 + H → Ni(cyclo[C(CHCH3)CHCHCHCH])(EtCp) + H2 (EtCp is ethylcyclopentadienyl, C7H9) (Ni(EtCp)2 as a triplet)", "ωB97M-V": 58.9, "PW6B95-D3(BJ)": 55.4, "PBE0-D3(BJ)": 45.9, "r²SCAN-D4": -3.4}, {"member": "Ni(EtCp)2 + OH → Ni(cyclo[C(CHCH3)CHCHCHCH])(EtCp) + H2O (EtCp is ethylcyclopentadienyl, C7H9) (Ni(EtCp)2 as a triplet)", "note": "Its own record has doubts.", "ωB97M-V": -10.0, "PW6B95-D3(BJ)": -27.1, "PBE0-D3(BJ)": -34.3, "r²SCAN-D4": -83.6}], "agreement": {"margin": 4.0, "all methods": {"on_each_member's_sign": {"agree": 5, "disagree": 0, "too_close_to_tell": 1}, "on_each_pair's_order": {"agree": 12, "disagree": 3}}, "PW6B95-D3(BJ) against ωB97M-V": {"on_each_member's_sign": {"agree": 6, "disagree": 0}, "on_each_pair's_order": {"agree": 15, "disagree": 0}, "mean_difference": -11.2, "mean_absolute_difference_as_percent_of_the_mean_size": 19.1, "mean_absolute_difference_in_changes_between_members_as_percent_of_their_mean_size": 7.0}, "PBE0-D3(BJ) against ωB97M-V": {"on_each_member's_sign": {"agree": 6, "disagree": 0}, "on_each_pair's_order": {"agree": 15, "disagree": 0}, "mean_difference": -17.3, "mean_absolute_difference_as_percent_of_the_mean_size": 29.6, "mean_absolute_difference_in_changes_between_members_as_percent_of_their_mean_size": 6.6}, "r²SCAN-D4 against ωB97M-V": {"on_each_member's_sign": {"agree": 5, "disagree": 0, "too_close_to_tell": 1}, "on_each_pair's_order": {"agree": 12, "disagree": 3}, "mean_difference": -46.4, "mean_absolute_difference_as_percent_of_the_mean_size": 79.5, "mean_absolute_difference_in_changes_between_members_as_percent_of_their_mean_size": 37.7}}}]}